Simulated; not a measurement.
{"material": "amorphous Sr₄₄Si₃₇Al₁₉ oxide", "family": "silicate, aluminate and oxynitride glasses", "design": {"Al": 19, "Mg": 0, "Sr": 44, "La": 0, "Y": 0, "Sc": 0, "Ta": 0, "Ti": 0, "nitrogen": 0}, "nominal_atomic_percent": {"Sr": 17.85, "Si": 15.01, "Al": 7.71, "O": 59.43}, "method": "One small cell of this glass, which a learned potential quenched from the melt. r²SCAN in the DFT code relaxed the atoms without spin, in a cell whose volume the potential had set, and HSE06 was run on the result. A gap lies between a cell's highest filled and lowest empty levels at Γ, so tail and defect states count. The formation energy is from the elements' crystals and O₂ and N₂ molecules, with no correction. The quench is many orders of magnitude faster than any real melt's, and the glass has no hydrogen or pores, so a deposited film may be denser or lighter. This composition may crystallise or unmix when it is really melted.", "check_against_measurements": "None of these values has been checked against measurements.", "atoms_in_the_cell": {"Al": 6, "O": 47, "Si": 12, "Sr": 14}, "shows_crystalline_order": false, "formation_energy_ev_per_atom": -3.163, "r2scan_gap_ev": 4.232, "hse06_gap_ev": 5.273, "relaxation": {"converged": true, "steps": 7, "energy_change_ev": -0.11, "largest_force_left_ev_per_angstrom": 0.037}, "structure_from_the_learned_potential": {"cubic_cell_side_angstrom": 10.576, "positions_angstrom": {"Al": [[4.235, 3.223, 9.784], [5.339, 6.406, 1.827], [9.998, 4.585, 1.937], [8.225, 7.271, 1.818], [8.954, 2.249, 0.225], [7.419, 5.166, 3.553]], "O": [[7.871, 6.899, 3.559], [8.265, 5.65, 8.99], [4.709, 3.651, 6.195], [8.496, 0.691, 4.371], [6.625, 10.383, 0.147], [5.641, 2.208, 9.942], [7.499, 2.102, 1.258], [10.521, 9.412, 3.983], [3.197, 3.951, 0.454], [6.79, 3.946, 7.615], [7.838, 1.008, 6.965], [3.418, 8.182, 5.13], [2.195, 6.879, 3.083], [2.776, 10.289, 8.31], [3.271, 2.192, 8.762], [9.524, 4.245, 7.19], [0.159, 0.807, 5.77], [3.443, 2.092, 4.517], [2.549, 0.709, 0.305], [0.785, 1.319, 8.975], [5.051, 1.171, 1.755], [3.14, 4.762, 4.381], [3.707, 7.902, 8.615], [9.198, 0.472, 10.553], [5.942, 4.987, 2.625], [1.157, 8.236, 7.583], [4.4, 4.885, 9.125], [0.985, 4.518, 2.848], [4.036, 6.495, 0.625], [5.61, 6.194, 6.59], [0.848, 5.839, 5.14], [6.032, 0.175, 5.252], [4.72, 7.709, 2.894], [1.866, 5.713, 9.494], [10.228, 3.29, 0.785], [6.96, 4.409, 5.072], [0.287, 1.311, 3.172], [8.818, 4.209, 3.184], [8.691, 8.938, 1.41], [9.566, 6.211, 1.353], [1.591, 8.717, 10.162], [6.689, 7.119, 0.966], [8.348, 8.812, 9.362], [2.018, 3.516, 6.391], [2.768, 9.478, 2.865], [8.585, 2.918, 9.232], [8.054, 9.114, 5.98]], "Si": [[6.194, 1.358, 0.654], [2.3, 0.963, 9.307], [1.754, 5.522, 3.862], [6.021, 4.667, 6.355], [3.253, 3.429, 5.388], [8.18, 9.755, 0.08], [2.294, 8.702, 8.689], [8.322, 4.206, 8.273], [10.154, 0.378, 4.303], [3.267, 5.44, 10.243], [7.615, 0.077, 5.672], [3.227, 8.077, 3.518]], "Sr": [[4.103, 9.408, 0.8], [5.605, 1.569, 7.525], [0.811, 3.621, 8.646], [9.752, 10.51, 7.956], [0.591, 9.894, 1.558], [9.794, 7.588, 5.247], [5.968, 8.103, 5.048], [2.893, 6.318, 6.87], [6.186, 6.882, 9.09], [2.374, 2.366, 2.172], [2.455, 10.496, 5.379], [10.245, 3.37, 5.13], [10.24, 7.008, 9.636], [6.211, 2.205, 3.63]]}}, "structure_relaxed_by_dft": {"cubic_cell_side_angstrom": 10.576, "positions_angstrom": {"Al": [[4.216, 3.209, 9.809], [5.317, 6.392, 1.81], [9.988, 4.621, 1.929], [8.182, 7.301, 1.79], [8.974, 2.27, 0.236], [7.401, 5.163, 3.51]], "O": [[7.816, 6.907, 3.523], [8.252, 5.653, 8.968], [4.744, 3.594, 6.114], [8.473, 0.687, 4.393], [6.677, 10.424, 0.09], [5.619, 2.208, 10.017], [7.525, 2.117, 1.286], [10.508, 9.414, 4.008], [3.158, 3.927, 0.461], [6.786, 3.936, 7.587], [7.881, 0.95, 6.998], [3.415, 8.173, 5.116], [2.19, 6.891, 3.056], [2.835, 10.264, 8.369], [3.292, 2.192, 8.741], [9.507, 4.207, 7.181], [0.16, 0.816, 5.759], [3.336, 2.108, 4.488], [2.582, 0.743, 0.314], [0.83, 1.314, 8.957], [5.127, 1.091, 1.816], [3.143, 4.781, 4.357], [3.732, 7.876, 8.636], [9.259, 0.498, 0.008], [5.932, 4.964, 2.585], [1.195, 8.237, 7.634], [4.37, 4.861, 9.132], [0.974, 4.534, 2.852], [4.004, 6.468, 0.622], [5.563, 6.164, 6.582], [0.861, 5.88, 5.129], [6.023, 0.195, 5.316], [4.714, 7.703, 2.886], [1.842, 5.706, 9.506], [10.246, 3.339, 0.768], [6.976, 4.44, 5.053], [0.26, 1.294, 3.168], [8.825, 4.229, 3.182], [8.675, 8.965, 1.416], [9.544, 6.248, 1.353], [1.633, 8.715, 10.206], [6.647, 7.142, 0.933], [8.449, 8.849, 9.364], [2.05, 3.603, 6.413], [2.762, 9.478, 2.881], [8.55, 2.933, 9.249], [8.033, 9.086, 5.938]], "Si": [[6.231, 1.358, 0.691], [2.338, 0.964, 9.307], [1.756, 5.543, 3.85], [6.016, 4.652, 6.324], [3.244, 3.45, 5.368], [8.234, 9.791, 0.069], [2.327, 8.685, 8.738], [8.312, 4.205, 8.269], [10.131, 0.381, 4.307], [3.235, 5.414, 10.249], [7.61, 0.055, 5.693], [3.227, 8.07, 3.512]], "Sr": [[4.13, 9.439, 0.83], [5.72, 1.583, 7.597], [0.829, 3.604, 8.621], [9.823, 10.475, 7.951], [0.593, 9.846, 1.578], [9.724, 7.546, 5.166], [5.962, 8.082, 5.033], [2.862, 6.342, 6.875], [6.121, 6.812, 9.087], [2.245, 2.403, 2.151], [2.422, 10.49, 5.351], [10.259, 3.375, 5.112], [10.243, 7.016, 9.648], [6.205, 2.187, 3.658]]}}, "run_times": ["a learned potential's quench at 7 K/ps in LAMMPS, 4 melts to a run, 4 runs (397 to 402 atoms): 3,355 to 4,379 s each on 4 vCPUs (AMD EPYC).", "a learned potential's quench of 6 small cells in LAMMPS (79 atoms): 188 s on 4 vCPUs (AMD EPYC).", "r²SCAN relaxation, 6 runs (79 to 81 atoms): 35 to 93 s each on 16 vCPUs (AMD EPYC, Intel Xeon).", "r²SCAN single point, 6 runs (79 to 81 atoms): 9 to 18 s each on 16 vCPUs (AMD EPYC, Intel Xeon).", "HSE06 single point, 6 runs (79 to 81 atoms): 14 to 34 s each on 16 vCPUs (AMD EPYC, Intel Xeon)."]}